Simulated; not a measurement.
{"reaction": "RuH2(PF3)3 + HI → RuH3I(PF3)3", "what": "Oxidative addition in the gas: the metal inserts into the I–H bond of HI.", "about": "One reaction of two uncharged molecules in the gas. The first is a precursor for atomic layer or chemical vapour deposition, a fragment of one or the product of its earlier exchanges, and the other a co-reactant, etchant, by-product or radical that it may meet. Such reactions run where doses overlap, and are only analogues of those on a surface. The reaction was listed by rule, so the same pair may react faster in another way, and its molecules may never have been made. Each is taken as a monomer, though some, such as BH3 and many of Al's, dimerise. Formulas show which atoms are joined, and no multiple bonds.", "method": {"program": "PySCF 2.15.1, in Gaussian basis sets with density fitting. Elements beyond Kr have scalar-relativistic core potentials, and lighter ones no relativity.", "search": "The learned potential OrbMol-v2 searched each molecule's shapes, conformers and spins. It sought the path from random guesses with the bonds half made, and by drawing the free molecules together, and followed each saddle down on both sides. Isomers of one complex are taken to interconvert freely.", "structures": "The lowest few forms of each molecule and the lowest path's saddles were relaxed in ωB97X-D3(BJ), in def2-TZVP with def2-SVP on C and H. So were that path's intermediates, and the reactants' complex and the deepest one where the potential binds them by over 34 kJ/mol, in one whole spin. That functional also gave the harmonic vibrations (by finite differences), the dipoles, the Mayer bond orders and the Hirshfeld charges, whose free atoms are spherical, spin-restricted Hartree–Fock ones. A structure that is marked as repeated is ωB97X-V's instead, as are its vibrations.", "energies": "Single points on those structures in def2-TZVPD, with no counterpoise correction. ωB97M-V is the main method, and each molecule has the spin that is lowest in it. Open shells are unrestricted, and so is a singlet saddle, pair's complex or molecule with a partly filled d shell, where ωB97X-D3(BJ) finds that lower. Those states were tested for stability only in that functional, from which the others start. The d⁰ molecules of Cr, Ru and Os were tested too, unless a doubt says otherwise, but are taken as open shells only where all four functionals prefer that by 8 kJ/mol or more, since exact exchange favours it. Other singlet molecules are restricted and untested. r²SCAN has no exact exchange, and usually puts barriers too low. Spin–orbit coupling is left out, but for the levels of free O, OH and halogen atoms, which are from separate first-order PBE0 runs in our DFT code.", "thermal_terms": "Ideal gases at 1 bar, of rigid rotors with unscaled harmonic vibrations, each in one conformer. The entropy of modes under about 100 cm⁻¹ is damped by Grimme's formula. All the methods share these terms.", "rates": "Transition-state theory from the free reactants over each saddle, with Eckart's tunnelling. That is in series with their meeting, as hard spheres 5 Å across, and with the products' parting, by detailed balance with such a meeting (or for a single product, with its falling apart at kT/h). They're forward rates, in the limit of high pressure, with any complex in a steady state. An error of 10 kJ/mol changes one eightfold at 300 °C. The shared entropies' error can be tenfold too, and isn't in the spread."}, "known_errors": ["Against measurements on small molecules, ωB97M-V missed three of our five marks. Its reaction enthalpies are off by 7 kJ/mol on average (8%) in 27 cases with no transition metal, which passed, and by 20 (24%) in 14 with one, which missed. Its 16 rates of abstraction are off threefold on average, which passed. Its 12 other rates are off twentyfold, and their changes between like cases by 106%, which missed. The worst are its only two of transition metals: Ti(NMe2)4 with NH3 is ten million times too slow, for no known reason, and Fe(CO)4 with H2, which changes spin, 20,000 times too fast. Its 20 activation energies are off by 7 kJ/mol (42%), which missed. In that order CCSD(T), which lacks that Ti case, is off by 6%, 16%, elevenfold, eightfold and 21%. Four more cases have no calculated rate. Nearly all the rates are of silanes and germanes, and none is of Mo, W, Ru, Rh or Ir, nor of an exchange between centres, a silylation, an addition to an oxo or a transfer of O.", "In 47 random cases with a rate, most of them small, a separate search from other random starts gave one over ten times higher in 1 (2%), by 300,000 times, and over ten times lower in 2.", "DFT refines only the potential's lowest saddle for a stage, unless that fails. "], "molecules": {"RuH2(PF3)3": {"spin": "singlet", "charges_e": ["Ru +0.06"], "dipole_D": 1.02, "symmetry_number": 1}, "HI": {"spin": "singlet", "reacting_bonds": ["I–H 1.61 Å, order 0.99"], "charges_e": ["I -0.06"], "dipole_D": 0.51, "symmetry_number": 1}, "RuH3I(PF3)3": {"spin": "singlet", "reacting_bonds": ["Ru–I 2.70 Å, order 0.86", "Ru–H 1.63 Å, order 0.68"], "charges_e": ["Ru +0.06"], "dipole_D": 3.11, "symmetry_number": 1}}, "the_parted_bond_in_the_product": "I–H 3.03 Å, order 0.02", "reaction_enthalpy_at_298_K_kJ_mol": {"ωB97M-V": -95.3, "PW6B95-D3(BJ)": -88.8, "PBE0-D3(BJ)": -100.7, "r²SCAN-D4": -101.7, "range": "12.9 kJ/mol, 13% of their mean size", "signs": "agree"}, "of_which_zero_point_kJ_mol": 10.7, "reaction_entropy_at_298_K_J_mol_K": -169.7, "ωB97M-V_reaction_free_energy_at_1_bar_kJ_mol": {"100 °C": -31.5, "200 °C": -13.8, "300 °C": 4.0, "400 °C": 21.7}, "paths": [{"whole_spin": "singlet", "tries": 64, "path": "The lowest found. A lower one may exist.", "stages": [{"repeated": "So it was repeated in ωB97X-V, which gave any structure and vibrations here.", "no_barrier": "On the potential the free reactants can fall together into an intermediate with both the old and the new bonds with no barrier. ωB97X-V single points at 23 places on that approach, from +3 to -71 kJ/mol over those molecules in their lowest spins (with the zero of the first run), show none over 4 kJ/mol, though one between two of them wouldn't show, and that functional and basis tend to bind more than ωB97M-V does."}, {"no_saddle_in_DFT": "The potential has one between an intermediate with both the old and the new bonds and the product. DFT converged no saddle from it.", "electronic_energy_of_the_potentials_saddle_over_the_free_reactants_kJ_mol": {"ωB97M-V": -74.8, "PW6B95-D3(BJ)": -71.3, "PBE0-D3(BJ)": -84.0, "r²SCAN-D4": -90.1, "range": "18.8 kJ/mol, 23% of their mean size", "signs": "agree"}}], "lowest_complexes_found": [{"what": "the reactants' complex", "enthalpy_over_the_free_reactants_at_298_K_kJ_mol": {"ωB97M-V": -89.4, "PW6B95-D3(BJ)": -83.4, "PBE0-D3(BJ)": -87.9, "r²SCAN-D4": -84.1, "range": "6.0 kJ/mol, 7% of their mean size", "signs": "agree"}, "entropy_at_298_K_J_mol_K": -148.3, "parting": ["I–H 1.61 Å, order 0.95"], "forming": ["Ru–I 2.69 Å, order 0.60", "Ru–H 3.45 Å, order 0.00"], "charge_on_the_first_reactants_atoms_e": -0.21}]}], "rates": {"no_saddle": "The methods enter only by the reaction's free energy, so their agreement says nothing of the rate's error.", "°C": [100, 200, 300, 400], "log10_rate_constant_cm3_per_molecule_and_s": {"hard spheres": [-9.6, -9.6, -9.6, -9.5]}, "ωB97M-V_log10_chance_per_collision": [0.0, 0.0, 0.0, 0.0], "ωB97M-V_limited_at_300_°C_by": "the reactants' meeting, so this is only a ceiling, and the need to line up can make the real rate far lower"}, "doubts": ["A single product has to lose its energy in collisions, so at a reactor's low pressure the rate can be far lower, or the product may fall apart in another way.", "Some of these results are doubtful; see the notes after them."], "notes_on_the_results": {"doubts": ["In ωB97X-D3(BJ) RuH3I(PF3)3 has a singlet form at least 57 kJ/mol lower, in which a new H–H bond has formed, so it may not last.", "In DFT a singlet complex of the two, or a descent from their saddle, relaxed to a form with a new H–H bond, which isn't listed. So the pair may lose H2 instead of giving these products.", "A stage of the singlet path has no saddle in DFT, and its rate takes that stage to be no bottleneck."]}, "run_times": ["search over shapes, conformers and spins, with the learned potential OrbMol-v2, 3 runs (2 to 17 atoms): 7 to 80 s each on 4 vCPUs (Intel Xeon).", "ωB97X-D3(BJ) relaxations and vibrations, and single points in four functionals, in PySCF, 3 runs (15 to 17 atoms): 2,512 to 7,392 s each on 32 vCPUs (AMD EPYC).", "ωB97X-D3(BJ) relaxations and vibrations, and single points in four functionals, in PySCF (2 atoms): 11 s on 4 vCPUs (AMD EPYC).", "search for a reaction's path, with the learned potential OrbMol-v2 (17 atoms): 344 s on 16 vCPUs (AMD EPYC).", "ωB97X-D3(BJ) single points along a path, and a saddle search from its top, in PySCF (17 atoms): 19,138 s on 32 vCPUs (Intel Xeon).", "ωB97X-V single points along a path, in PySCF (17 atoms): 4,537 s on 32 vCPUs (AMD EPYC).", "ωB97X-D3(BJ) saddle search and vibrations, and single points in four functionals, in PySCF (17 atoms): 31,705 s on 32 vCPUs (AMD EPYC).", "ωB97X-D3(BJ) relaxation of a complex, its vibrations, and single points in four functionals, in PySCF (17 atoms): 5,044 s on 32 vCPUs (AMD EPYC).", "ωB97X-D3(BJ) relaxation of a complex, in PySCF (17 atoms): 8,177 s on 32 vCPUs (AMD EPYC)."]}